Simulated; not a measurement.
{"series": "Th at the grain boundaries of Ir (fcc)", "what_changes": "the boundary", "about": "These values are gathered from the members' own records, and the series may have further members that aren't given here. A pair of members is compared in the methods that have both. The methods disagree on it if two put it in opposite orders, each by more than any stated margin, and it's otherwise too close to tell if one is within that margin. Signs are counted likewise. A percentage is null where the mean size is within the margin. Agreement between methods doesn't show that they're right.", "quantities": [{"quantity": "segregation energy, in eV: the guest's lowest form at the boundary less its lowest in the bulk, so negative where it's bound", "methods_and_checks": ["r²SCAN relaxations, from a learned potential's search, with the other methods as single points on those structures, scaled to their own lattices. They're at 0 K, with one guest in a small periodic cell. In our tests on 14 cases in metals, twice the area moved the lowest segregation energy by 0.04 eV on average (6% of the mean size, and at most 0.20 eV), and the change in the work of separation by 0.05 eV on average (5% of the mean size, and at most 0.39 eV). Harder searches on other potentials found a form over 0.05 eV lower, in the bulk or at the boundary, in none of 40 random cases, and on the faces in 1 of 40. This sort missed its lab check, of segregation energies in metals. Differences between guests' enthalpies in one metal were off by 0.43 eV, or 139% of their measured size. The median of three of our higher-energy boundaries stood for a polycrystal. Ours is the lowest site's energy at 0 K, while a measurement is made hot, and averages over many sites."], "members": [{"member": "Σ3 (111)[1-10] symmetric tilt boundary", "r²SCAN": -0.21, "PBEsol": -0.21, "RPBE": -0.18}, {"member": "Σ11 (113)[1-10] symmetric tilt boundary", "r²SCAN": -1.18, "PBEsol": -1.17, "RPBE": -1.09}, {"member": "Σ3 (112)[1-10] symmetric tilt boundary", "r²SCAN": -1.89, "PBEsol": -1.85, "RPBE": -1.73}, {"member": "Σ9 (221)[1-10] symmetric tilt boundary", "r²SCAN": -2.37, "PBEsol": -2.29, "RPBE": -2.13}, {"member": "Σ5 (001) twist boundary", "r²SCAN": -2.22, "PBEsol": -2.2, "RPBE": -2.04}, {"member": "Σ7 (321)[-111] symmetric tilt boundary", "r²SCAN": -2.26, "PBEsol": -2.19, "RPBE": -2.05}, {"member": "Σ9 (114)[1-10] symmetric tilt boundary", "r²SCAN": -3.5, "PBEsol": -3.56, "RPBE": -3.24}, {"member": "Σ5 (210)[001] symmetric tilt boundary", "r²SCAN": -3.05, "PBEsol": -3.0, "RPBE": -2.8}, {"member": "Σ5 (310)[001] symmetric tilt boundary", "r²SCAN": -3.96, "PBEsol": -3.9, "RPBE": -3.61}], "agreement": {"margin": 0.05, "all methods": {"on_each_member's_sign": {"agree": 9, "disagree": 0}, "on_each_pair's_order": {"agree": 35, "disagree": 0, "too_close_to_tell": 1}}, "PBEsol against r²SCAN": {"on_each_member's_sign": {"agree": 9, "disagree": 0}, "on_each_pair's_order": {"agree": 35, "disagree": 0, "too_close_to_tell": 1}, "mean_difference": 0.03, "mean_absolute_difference_as_percent_of_the_mean_size": 1.9, "mean_absolute_difference_in_changes_between_members_as_percent_of_their_mean_size": 3.7}, "RPBE against r²SCAN": {"on_each_member's_sign": {"agree": 9, "disagree": 0}, "on_each_pair's_order": {"agree": 35, "disagree": 0, "too_close_to_tell": 1}, "mean_difference": 0.197, "mean_absolute_difference_as_percent_of_the_mean_size": 8.6, "mean_absolute_difference_in_changes_between_members_as_percent_of_their_mean_size": 8.3}}}, {"quantity": "change in the ideal work of separation, in eV for each guest, when the boundary is parted into two free faces, with the guest in its lowest form on or just under either face", "methods_and_checks": ["r²SCAN relaxations, from a learned potential's search, with the other methods as single points on those structures, scaled to their own lattices. They're at 0 K, with one guest in a small periodic cell. In our tests on 14 cases in metals, twice the area moved the lowest segregation energy by 0.04 eV on average (6% of the mean size, and at most 0.20 eV), and the change in the work of separation by 0.05 eV on average (5% of the mean size, and at most 0.39 eV). Harder searches on other potentials found a form over 0.05 eV lower, in the bulk or at the boundary, in none of 40 random cases, and on the faces in 1 of 40. This sort passed its lab check, of the sign of a guest's effect on cohesion in metals. Most of those measurements are loose, and the size of the change is unchecked."], "members": [{"member": "Σ3 (111)[1-10] symmetric tilt boundary", "r²SCAN": -4.16, "PBEsol": -4.02, "RPBE": -3.6}, {"member": "Σ11 (113)[1-10] symmetric tilt boundary", "r²SCAN": -3.77, "PBEsol": -3.71, "RPBE": -3.19}, {"member": "Σ3 (112)[1-10] symmetric tilt boundary", "r²SCAN": -3.08, "PBEsol": -3.03, "RPBE": -2.55}, {"member": "Σ9 (221)[1-10] symmetric tilt boundary", "r²SCAN": -2.52, "PBEsol": -2.52, "RPBE": -2.1}, {"member": "Σ5 (001) twist boundary", "r²SCAN": -3.07, "PBEsol": -2.91, "RPBE": -2.51}, {"member": "Σ7 (321)[-111] symmetric tilt boundary", "r²SCAN": -3.18, "PBEsol": -3.15, "RPBE": -2.66}, {"member": "Σ9 (114)[1-10] symmetric tilt boundary", "note": "The parted cell's thin grains or its second boundary changed as it relaxed. ", "r²SCAN": -1.75, "PBEsol": -1.53, "RPBE": -1.28}, {"member": "Σ5 (210)[001] symmetric tilt boundary", "note": "So its faces are metastable, and the value of a guest that disturbs them is unsure by up to about 0.5 eV.", "r²SCAN": -2.45, "PBEsol": -2.38, "RPBE": -1.95}, {"member": "Σ5 (310)[001] symmetric tilt boundary", "r²SCAN": -1.45, "PBEsol": -1.4, "RPBE": -1.06}], "agreement": {"margin": 0.05, "all methods": {"on_each_member's_sign": {"agree": 9, "disagree": 0}, "on_each_pair's_order": {"agree": 35, "disagree": 0, "too_close_to_tell": 1}}, "PBEsol against r²SCAN": {"on_each_member's_sign": {"agree": 9, "disagree": 0}, "on_each_pair's_order": {"agree": 35, "disagree": 0, "too_close_to_tell": 1}, "mean_difference": 0.0867, "mean_absolute_difference_as_percent_of_the_mean_size": 3.1, "mean_absolute_difference_in_changes_between_members_as_percent_of_their_mean_size": 7.8}, "RPBE against r²SCAN": {"on_each_member's_sign": {"agree": 9, "disagree": 0}, "on_each_pair's_order": {"agree": 35, "disagree": 0, "too_close_to_tell": 1}, "mean_difference": 0.503, "mean_absolute_difference_as_percent_of_the_mean_size": 17.8, "mean_absolute_difference_in_changes_between_members_as_percent_of_their_mean_size": 7.3}}}]}